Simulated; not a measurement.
{"material": "C2 Ni₅Ge₃(001) on Cm ScAl₃N₄(010) [wurtzite (11-20)]", "family": "metals on semiconductors and insulators", "design": {"substrate": "ScAl3N4", "film": "Ni5Ge3", "fit": 1}, "method": "One abrupt interface between two stoichiometric slabs in vacuum, at 0 K, with the film strained to the substrate. Indices are on the axes of each space group's standard setting. Each crystal was relaxed beforehand in r²SCAN+rVV10 in VASP. The learned potential PET-MAD ranked its faces and endings, and with D3 chose the arrangement, and but for magnetic metals and some other magnets set the film's thinning and inner displacements and each slab's far face, which DFT holds as they are. r²SCAN+rVV10 in our DFT code (PAW, 480 eV, dipole correction) relaxed up to 6 Å on each side of the interface, and the same atoms of each slab alone, for up to three pairs of endings. The values are those of the pair with the highest work of separation less the cost of its two cuts, which is the potential's less what the bare slabs gain in DFT. Band edges are those of the unstrained bulk crystals in HSE06, plus any spin–orbit shift from r²SCAN in VASP, lined up by the atoms' potentials in each slab's middle, and followed to the interface along any field there.", "check_against_measurements": {"summary": "The barriers were compared with published measurements on 249 pairs, whatever face was measured and with a pair's two barriers related by its measured gap, and were 0.45 eV off for electrons and 0.53 for holes (root mean square), with the largest misses on wide gaps. Their differences between two substrates under one metal beat predicting none, though for electrons only narrowly without the gaps of over 5 eV, but those between two metals on one substrate didn't: they were 0.44 eV off against 0.38, though 70% of those measured at 0.2 eV or more had the right sign. The works were compared with those of 62 pairs, mostly from liquid drops on ceramics or glass and then raised by 28% (the median by which the solid metals' calculated surface energies exceed their liquids' measured surface tensions), and were 0.76 J/m² too high on average, most of all on nitrides, SiC and diamond, and their differences were worse than predicting none (1.04 against 0.54 J/m²). The dipole is unchecked. Where two metals' barriers were calculated to differ by 0.65 eV or more, the measured difference was typically a third of that, so a ranking of metals is the calculation's, and may not hold in real contacts. The 25 electron barriers that were calculated at 0.6 eV or less, with 1.5 eV or more for holes, were 0.5 eV too low on average. About a fifth of the library was added after this comparison: most of its magnets, ordered alloys and semimetals, every crystal of over 24 atoms, and those with Pr, Nd or a noble gas. Eleven electron barriers with those metals, seven of them Cr's, were then 0.77 eV off, or 0.43 without Cr on BN, which was 2.2 eV too low. Three more were stopped unfinished.", "properties": {"electron barrier": {"bar": "missed, with an error in a change of substrate of 0.63 eV, against a bar of 0.40 and 1.31 for predicting no change", "least_change_taken_as_resolved": "0.65 eV"}, "hole barrier": {"bar": "missed, with an error in a change of substrate of 0.80 eV, against a bar of 0.40 and 1.71 for predicting no change", "least_change_taken_as_resolved": "0.8 eV"}}, "failed": {"a barrier's change between two metals on one substrate": "an error of 0.44 eV, against a bar of 0.40 and 0.38 for predicting no change", "work of separation": "an error in a change of 1.04 J/m², against a bar of 0.45 and 0.54 for predicting no change"}}, "known_limit": "Against measurements of liquid metals on crystals with a gap, this method's works of separation did worse than predicting no change. They are those of ideal, clean faces, and can be many times the measured ones, above all on diamond, SiC and nitrides. Our DFT code often warns that a k-mesh, which is shifted off Γ, lacks the crystal's symmetry. For 107 bulk crystals with that warning, the HSE06 gaps were within 0.1 eV of VASP's. Its effect on the slabs is untested.", "warnings": ["ScAl₃N₄ is a small ordered cell, which stands for a crystal whose mixed atoms are usually disordered. Its gap and band edges may differ from a random one's by a few tenths of an eV.", "Nothing tests how far the two crystals would react in time, or whether this interface could be grown. Other faces, endings or oxygen contents can give very different values."], "caution": "Some of these results are doubtful; see the notes after them.", "substrate": {"formula": "ScAl3N4", "space_group": "Cm", "lattice_lengths_A": [11.554, 3.202, 5.592], "face": "(010)", "cells_in_the_ending": 1, "outer_planes_before_relaxing": "ScAl₃N₄, ScAl₃N₄ at 1.6 Å", "on_the_relaxed_bare_face": "each element's outermost atom lies at a depth of 0.0 Å for Sc, 0.1 Å for N and 0.4 Å for Al", "hse06_gap_eV": 5.04, "r2scan_rvv10_gap_without_spin_orbit_coupling_eV": 4.23, "spin_orbit_coupling_included": false, "bare_ionisation_energy_eV": 6.02, "bare_electron_affinity_eV": 0.98}, "film": {"formula": "Ni5Ge3", "space_group": "C2", "lattice_lengths_A": [10.693, 6.659, 6.286], "face": "(001)", "cells_in_the_ending": 1, "outer_planes_before_relaxing": "Ni, NiGe at 0.4 Å, NiGe at 0.9 Å, Ni at 1.2 Å", "on_the_relaxed_bare_face": "each element's outermost atom lies at a depth of 0.0 Å for Ni and 0.3 Å for Ge", "note": "The lattice lengths are the unstrained crystal's, and the bare levels the strained film's.", "bare_work_function_eV": 4.73}, "fit": "3 cells of Ni₅Ge₃(001) on 2 of ScAl₃N₄(010), with [100] along [001], in 113.1 Å² and 336 atoms; the film is strained by +4.6% and +1.2% in the plane and −2.2% along its normal", "values": {"electron_barrier_eV": 2.65, "hole_barrier_eV": 2.39, "work_of_separation_J_per_m2": 1.92, "shortest_distance_across_A": 1.92, "interface_dipole_eV": 1.1}, "standard_errors": {}, "definitions": {"electron_barrier_eV": "The substrate's conduction edge less the Fermi level.", "hole_barrier_eV": "The Fermi level less the substrate's valence edge.", "work_of_separation_J_per_m2": "The energy to part the interface into two relaxed slabs, with the film still strained.", "shortest_distance_across_A": "The shortest distance between an atom of the substrate and one of the film.", "interface_dipole_eV": "How far joining raises the film's levels against the substrate's, from where a common vacuum level puts them."}, "search": ["the learned potential PET-MAD, with D3's dispersion, relaxed 96 placings of 3 pairs of endings, and has a work of separation of 2.03 J/m² for this one", "ScAl₃N₄ ends, before relaxing and in one cell of its face, in ScAl₃N₄, ScAl₃N₄ at 1.6 Å", "Ni₅Ge₃ ends, before relaxing and in one cell of its face, in Ni, NiGe at 0.4 Å, NiGe at 0.9 Å, Ni at 1.2 Å", "ScAl₃N₄'s indices are on its ordered cell's axes, and its (010) is the (11-20) face of its parent wurtzite", "Ni₅Ge₃ is chiral, and the search may have laid it in either hand"], "other_endings": ["in the same DFT with Ni₅Ge₃ ending in Ni, NiGe at 0.4 Å, NiGe at 0.9 Å, Ni at 1.3 Å, which ranks 0.09 J/m² behind: electron barrier 2.74 eV, hole barrier 2.30 eV, dipole +1.01 eV and work of separation 1.82 J/m², with a bare work function of 4.73 eV for Ni₅Ge₃ and Ni–N nearest across (its joined cell's furthest atom, of Ni, moved 1.55 Å; less sure, for a rearranged joined cell)", "in the same DFT with Ni₅Ge₃ ending in Ge, Ni at 0.5 Å, NiGe at 1.0 Å, NiGe at 1.5 Å, which ranks 0.36 J/m² behind: electron barrier 2.50 eV, hole barrier 2.54 eV, dipole +1.32 eV and work of separation 1.56 J/m², with a bare work function of 4.80 eV for Ni₅Ge₃ and Ge–N nearest across (its joined cell's furthest atom, of Ni, moved 1.19 Å)"], "bonding": "shortest distance across 1.92 Å (Ge–N, the film's atom first); contacts within 1.17 times their covalent radii and 0.7 Å of both atoms' shortest: Ge–N 0.9 per nm² at 1.92 Å, Ni–N 6.2 per nm² at 1.92–2.07 Å, Ni–Al 6.2 per nm² at 2.41–2.73 Å, Ge–Al 1.8 per nm² at 2.65–2.66 Å, Ni–Sc 2.7 per nm² at 2.82–3.10 Å, Ge–Sc 2.7 per nm² at 2.95–3.25 Å", "structure": {"cell_A": [[-11.184, 0.0, 0.0], [-5.592, -10.111, 0.0], [0.0, 0.0, 48.0]], "symbols": "Sc Al Al Al N N N N Sc Al Al Al N N N N Sc Al Al Al N N N N Sc Al Al Al N N N N Sc Al Al Al N N N N Sc Al Al Al N N N N Sc Al Al Al N N N N Sc Al Al Al N N N N Sc Al Al Al N N N N Sc Al Al Al N N N N Sc Al Al Al N N N N Sc Al Al Al N N N N Sc Al Al Al N N N N Sc Al Al Al N N N N Sc Al Al Al N N N N Sc Al Al Al N N N N Sc Al Al Al N N N N Sc Al Al Al N N N N Sc Al Al Al N N N N Sc Al Al Al N N N N Sc Al Al Al N N N N Sc Al Al Al N N N N Sc Al Al Al N N N N Sc Al Al Al N N N N Ge Ni Ni Ge Ni Ge Ni Ni Ge Ni Ni Ge Ni Ge Ni Ni Ge Ni Ni Ge Ni Ge Ni Ni Ge Ni Ni Ge Ni Ge Ni Ni Ge Ni Ni Ge Ni Ge Ni Ni Ge Ni Ni Ge Ni Ge Ni Ni Ge Ni Ni Ge Ni Ge Ni Ni Ge Ni Ni Ge Ni Ge Ni Ni Ge Ni Ni Ge Ni Ge Ni Ni Ge Ni Ni Ge Ni Ge Ni Ni Ge Ni Ni Ge Ni Ge Ni Ni Ge Ni Ni Ge Ni Ge Ni Ni Ge Ni Ni Ge Ni Ge Ni Ni Ge Ni Ni Ge Ni Ge Ni Ni Ge Ni Ni Ge Ni Ge Ni Ni Ge Ni Ni Ge Ni Ge Ni Ni Ge Ni Ni Ge Ni Ge Ni Ni Ge Ni Ni Ge Ni Ge Ni Ni", "substrate_atoms": 192, "positions_from_the_learned_potential_A": [[-8.47, -5.12, 6.94], [-6.7, -7.4, 7.52], [-8.17, -9.98, 7.39], [-6.78, -2.45, 7.43], [-6.54, -5.64, 7.23], [-8.33, -8.18, 7.31], [-6.63, -0.71, 7.02], [-8.41, -3.18, 7.3], [-11.16, -0.05, 8.62], [-9.32, -2.51, 8.76], [-11.2, -5.01, 8.72], [-9.35, -7.56, 8.76], [-9.18, -0.6, 8.76], [-11.18, -3.05, 8.77], [-9.46, -5.7, 8.64], [-11.18, -8.08, 8.81], [-8.41, -5.07, 10.3], [-6.5, -7.5, 10.4], [-8.34, -10.08, 10.36], [-6.55, -2.51, 10.39], [-6.41, -5.59, 10.36], [-8.36, -8.1, 10.37], [-6.6, -0.63, 10.3], [-8.4, -2.99, 10.38], [-11.18, -0.0, 11.95], [-9.28, -2.43, 11.95], [-11.15, -5.0, 11.95], [-9.32, -7.57, 11.95], [-9.19, -0.53, 11.95], [-11.14, -3.04, 11.95], [-9.43, -5.7, 11.95], [-11.18, -8.03, 11.95], [-8.39, -5.06, 13.55], [-6.48, -7.49, 13.55], [-8.35, -10.06, 13.55], [-6.53, -2.51, 13.55], [-6.39, -5.58, 13.55], [-8.35, -8.1, 13.55], [-6.63, -0.64, 13.55], [-8.39, -2.98, 13.55], [-11.18, -0.0, 15.15], [-9.28, -2.43, 15.15], [-11.15, -5.0, 15.15], [-9.32, -7.57, 15.15], [-9.19, -0.53, 15.15], [-11.14, -3.04, 15.15], [-9.43, -5.7, 15.15], [-11.18, -8.03, 15.15], [-8.39, -5.06, 16.75], [-6.48, -7.49, 16.75], [-8.35, -10.06, 16.75], [-6.53, -2.51, 16.75], [-6.39, -5.58, 16.75], [-8.35, -8.1, 16.75], [-6.63, -0.64, 16.75], [-8.39, -2.98, 16.75], [-11.18, -0.0, 18.35], [-9.28, -2.43, 18.35], [-11.15, -5.0, 18.35], [-9.32, -7.57, 18.35], [-9.19, -0.53, 18.35], [-11.14, -3.04, 18.35], [-9.43, -5.7, 18.35], [-11.18, -8.03, 18.35], [-8.4, -5.07, 19.99], [-6.5, -7.49, 19.92], [-8.34, -10.06, 19.94], [-6.53, -2.5, 19.92], [-6.41, -5.59, 19.94], [-8.36, -8.09, 19.95], [-6.62, -0.64, 19.98], [-8.39, -2.99, 19.93], [-0.01, -0.0, 21.62], [-9.3, -2.46, 21.48], [-11.15, -5.02, 21.54], [-9.35, -7.57, 21.54], [-9.21, -0.55, 21.53], [-11.17, -3.05, 21.53], [-9.41, -5.69, 21.66], [-11.19, -8.06, 21.5], [-8.44, -5.15, 23.36], [-6.54, -7.51, 23.08], [-8.36, -10.08, 23.14], [-6.58, -2.53, 23.02], [-6.43, -5.6, 23.12], [-8.41, -8.11, 23.15], [-6.67, -0.67, 23.19], [-8.38, -3.07, 23.04], [-5.61, -10.11, 24.99], [-9.32, -2.4, 24.47], [-11.15, -5.05, 24.61], [-9.49, -7.79, 24.73], [-9.26, -0.57, 24.64], [-11.02, -3.19, 24.49], [-9.59, -5.93, 24.99], [-11.34, -8.32, 24.6], [-2.88, -5.12, 6.94], [-12.29, -7.4, 7.52], [-13.76, -9.98, 7.39], [-12.37, -2.45, 7.43], [-12.13, -5.64, 7.23], [-13.92, -8.18, 7.31], [-1.04, -0.71, 7.02], [-2.81, -3.18, 7.3], [-5.57, -0.05, 8.62], [-3.72, -2.51, 8.76], [-5.61, -5.01, 8.72], [-14.95, -7.56, 8.76], [-3.59, -0.6, 8.76], [-5.59, -3.05, 8.77], [-3.86, -5.7, 8.64], [-5.59, -8.08, 8.81], [-2.82, -5.07, 10.3], [-12.09, -7.5, 10.4], [-13.94, -10.08, 10.36], [-12.14, -2.51, 10.39], [-12.0, -5.59, 10.36], [-13.96, -8.1, 10.37], [-1.01, -0.63, 10.3], [-2.81, -2.99, 10.38], [-5.59, -0.0, 11.95], [-3.69, -2.43, 11.95], [-5.56, -5.0, 11.95], [-14.91, -7.57, 11.95], [-3.59, -0.53, 11.95], [-5.55, -3.04, 11.95], [-3.83, -5.7, 11.95], [-5.59, -8.03, 11.95], [-13.98, -5.06, 13.55], [-12.07, -7.49, 13.55], [-13.94, -10.06, 13.55], [-12.12, -2.51, 13.55], [-11.98, -5.58, 13.55], [-13.94, -8.1, 13.55], [-1.04, -0.64, 13.55], [-2.79, -2.98, 13.55], [-5.59, -0.0, 15.15], [-3.69, -2.43, 15.15], [-5.56, -5.0, 15.15], [-14.91, -7.57, 15.15], [-3.59, -0.53, 15.15], [-5.55, -3.04, 15.15], [-3.83, -5.7, 15.15], [-5.59, -8.03, 15.15], [-13.98, -5.06, 16.75], [-12.07, -7.49, 16.75], [-13.94, -10.06, 16.75], [-12.12, -2.51, 16.75], [-11.98, -5.58, 16.75], [-13.94, -8.1, 16.75], [-1.04, -0.64, 16.75], [-2.79, -2.98, 16.75], [-5.59, -0.0, 18.35], [-3.69, -2.43, 18.35], [-5.56, -5.0, 18.35], [-14.91, -7.57, 18.35], [-3.59, -0.53, 18.35], [-5.55, -3.04, 18.35], [-3.83, -5.7, 18.35], [-5.59, -8.03, 18.35], [-13.98, -5.06, 19.96], [-12.08, -7.5, 19.93], [-13.94, -10.07, 19.94], [-12.12, -2.5, 19.93], [-11.98, -5.59, 19.96], [-13.95, -8.1, 19.94], [-1.02, -0.63, 19.98], [-2.79, -2.99, 19.94], [-5.58, -0.03, 21.6], [-3.69, -2.44, 21.52], [-5.57, -5.01, 21.52], [-14.95, -7.55, 21.49], [-3.58, -0.55, 21.54], [-5.55, -3.05, 21.49], [-3.83, -5.68, 21.59], [-5.62, -8.04, 21.5], [-13.96, -5.04, 23.21], [-12.13, -7.57, 23.05], [-13.97, -10.06, 23.11], [-12.13, -2.49, 23.12], [-12.01, -5.69, 23.12], [-13.97, -8.11, 23.07], [-1.02, -0.63, 23.3], [-2.79, -2.98, 23.14], [-5.83, -0.37, 25.0], [-3.78, -2.44, 24.66], [-5.54, -4.9, 24.61], [-14.99, -7.52, 24.54], [-3.78, -0.55, 24.62], [-5.6, -3.01, 24.57], [-3.86, -5.65, 24.82], [-5.53, -8.13, 24.5], [-3.48, -2.65, 41.06], [-8.24, -3.87, 40.48], [-6.85, -6.27, 40.26], [-7.11, -1.87, 40.23], [-5.73, -3.84, 39.92], [-10.1, -2.54, 39.96], [-4.89, -1.44, 39.71], [-3.32, -4.0, 39.11], [-7.61, -4.93, 38.56], [-6.58, -0.75, 38.01], [-5.21, -5.16, 37.76], [-5.22, -2.76, 37.7], [-9.62, -4.0, 37.39], [-8.43, -1.84, 37.05], [-2.89, -2.86, 36.85], [-7.13, -3.83, 36.55], [-6.03, -6.44, 36.0], [-4.85, -3.89, 35.45], [-9.13, -2.88, 35.13], [-9.24, -5.22, 34.94], [-2.39, -4.0, 34.67], [-6.71, -2.76, 34.43], [-6.83, -5.1, 34.28], [-11.1, -4.08, 33.91], [-4.33, -4.95, 33.37], [-8.74, -4.08, 32.83], [-7.43, -1.75, 32.46], [-7.53, -6.14, 32.32], [-6.28, -4.0, 32.06], [-5.01, -1.84, 31.8], [-5.11, -6.24, 31.61], [-3.81, -3.89, 31.3], [-8.29, -3.12, 30.73], [-12.71, -3.86, 30.19], [-5.95, -2.79, 29.9], [-5.89, -5.19, 29.72], [-10.37, -3.95, 28.99], [-3.46, -2.79, 29.16], [-3.42, -5.13, 28.96], [-7.75, -4.14, 28.58], [-6.57, -1.74, 27.87], [-5.27, -3.98, 27.72], [-9.59, -5.27, 26.83], [-9.25, -2.93, 27.09], [-2.92, -3.73, 26.88], [-7.19, -5.47, 26.64], [-6.98, -3.19, 26.06], [-11.42, -3.44, 26.43], [-9.08, -6.02, 41.06], [-13.83, -7.24, 40.48], [-12.44, -9.64, 40.26], [-12.7, -5.24, 40.23], [-11.32, -7.21, 39.92], [-4.51, -5.91, 39.96], [-10.48, -4.81, 39.71], [-8.91, -7.37, 39.11], [-13.2, -8.3, 38.56], [-12.17, -4.12, 38.01], [-10.8, -8.53, 37.76], [-10.81, -6.13, 37.7], [-15.21, -7.37, 37.39], [-14.03, -5.21, 37.05], [-8.49, -6.23, 36.85], [-12.73, -7.2, 36.55], [-11.62, -9.81, 36.0], [-10.44, -7.26, 35.45], [-3.54, -6.25, 35.13], [-14.84, -8.59, 34.94], [-7.98, -7.37, 34.67], [-12.31, -6.13, 34.43], [-12.42, -8.47, 34.28], [-5.51, -7.45, 33.91], [-9.92, -8.32, 33.37], [-14.33, -7.45, 32.83], [-13.02, -5.12, 32.46], [-13.13, -9.51, 32.32], [-11.87, -7.37, 32.06], [-10.6, -5.21, 31.8], [-10.7, -9.61, 31.61], [-9.41, -7.26, 31.3], [-13.86, -6.42, 30.75], [-7.07, -7.25, 30.17], [-11.47, -6.09, 29.92], [-11.55, -8.47, 29.81], [-4.54, -7.47, 29.49], [-9.07, -6.11, 29.1], [-9.08, -8.5, 29.26], [-13.3, -7.26, 28.61], [-12.25, -5.05, 27.91], [-10.94, -7.25, 27.81], [-14.7, -8.41, 26.91], [-4.6, -6.34, 27.36], [-8.54, -7.48, 27.07], [-12.46, -7.92, 26.09], [-13.76, -6.02, 26.26], [-6.24, -7.54, 26.16], [-14.67, -9.39, 41.06], [-2.64, -0.5, 40.48], [-12.44, -2.9, 40.26], [-7.11, -8.61, 40.23], [-11.32, -0.47, 39.92], [-10.1, -9.28, 39.96], [-4.89, -8.18, 39.71], [-8.91, -0.63, 39.11], [-2.02, -1.56, 38.56], [-6.58, -7.5, 38.01], [-10.8, -1.78, 37.76], [-16.41, -9.5, 37.7], [-4.03, -0.63, 37.39], [-8.43, -8.58, 37.05], [-14.08, -9.6, 36.85], [-1.54, -0.46, 36.55], [-11.62, -3.07, 36.0], [-10.44, -0.52, 35.45], [-9.13, -9.62, 35.13], [-3.65, -1.85, 34.94], [-7.98, -0.63, 34.67], [-6.71, -9.5, 34.43], [-1.24, -1.73, 34.28], [-5.51, -0.71, 33.91], [-9.92, -1.58, 33.37], [-3.15, -0.7, 32.83], [-7.43, -8.49, 32.46], [-1.94, -2.77, 32.32], [-0.69, -0.63, 32.06], [-5.01, -8.58, 31.8], [-10.7, -2.87, 31.61], [-9.41, -0.52, 31.3], [-8.23, -9.9, 30.81], [-7.12, -0.45, 30.16], [-5.81, -9.62, 29.89], [-11.48, -1.87, 29.69], [-4.68, -0.67, 29.48], [-14.66, -9.55, 28.97], [-8.97, -1.74, 29.03], [-2.22, -0.71, 28.72], [-6.77, -8.73, 28.01], [-10.98, -0.75, 27.68], [-4.14, -1.65, 27.23], [-10.09, -9.41, 27.45], [-8.6, -0.77, 26.48], [-1.76, -1.75, 26.66], [-8.37, -9.82, 26.06], [-12.45, -9.52, 27.79]], "relaxed_positions_A": [[-8.47, -5.12, 6.94], [-6.7, -7.4, 7.52], [-8.17, -9.98, 7.39], [-6.78, -2.45, 7.43], [-6.54, -5.64, 7.23], [-8.33, -8.18, 7.31], [-6.63, -0.71, 7.02], [-8.41, -3.18, 7.3], [-11.16, -0.05, 8.62], [-9.32, -2.51, 8.76], [-11.2, -5.01, 8.72], [-9.35, -7.56, 8.76], [-9.18, -0.6, 8.76], [-11.18, -3.05, 8.77], [-9.46, -5.7, 8.64], [-11.18, -8.08, 8.81], [-8.41, -5.07, 10.3], [-6.5, -7.5, 10.4], [-8.34, -10.08, 10.36], [-6.55, -2.51, 10.39], [-6.41, -5.59, 10.36], [-8.36, -8.1, 10.37], [-6.6, -0.63, 10.3], [-8.4, -2.99, 10.38], [-11.18, -0.0, 11.95], [-9.28, -2.43, 11.95], [-11.15, -5.0, 11.95], [-9.32, -7.57, 11.95], [-9.19, -0.53, 11.95], [-11.14, -3.04, 11.95], [-9.43, -5.7, 11.95], [-11.18, -8.03, 11.95], [-8.39, -5.06, 13.55], [-6.48, -7.49, 13.55], [-8.35, -10.06, 13.55], [-6.53, -2.51, 13.55], [-6.39, -5.58, 13.55], [-8.35, -8.1, 13.55], [-6.63, -0.64, 13.55], [-8.39, -2.98, 13.55], [-11.18, -0.0, 15.15], [-9.28, -2.43, 15.15], [-11.15, -5.0, 15.15], [-9.32, -7.57, 15.15], [-9.19, -0.53, 15.15], [-11.14, -3.04, 15.15], [-9.43, -5.7, 15.15], [-11.18, -8.03, 15.15], [-8.39, -5.06, 16.75], [-6.48, -7.49, 16.75], [-8.35, -10.06, 16.75], [-6.53, -2.51, 16.75], [-6.39, -5.58, 16.75], [-8.35, -8.1, 16.75], [-6.63, -0.64, 16.75], [-8.39, -2.98, 16.75], [-11.18, -0.0, 18.35], [-9.28, -2.43, 18.35], [-11.15, -5.0, 18.35], [-9.32, -7.57, 18.35], [-9.19, -0.53, 18.35], [-11.14, -3.04, 18.35], [-9.43, -5.7, 18.35], [-11.18, -8.03, 18.35], [-8.41, -5.09, 20.01], [-6.5, -7.49, 19.93], [-8.35, -10.06, 19.95], [-6.53, -2.51, 19.92], [-6.41, -5.59, 19.93], [-8.37, -8.09, 19.96], [-6.62, -0.63, 19.98], [-8.39, -3.01, 19.92], [-0.02, -0.02, 21.64], [-9.31, -2.46, 21.49], [-11.15, -5.02, 21.55], [-9.36, -7.57, 21.55], [-9.21, -0.55, 21.52], [-11.18, -3.05, 21.52], [-9.42, -5.7, 21.67], [-11.19, -8.09, 21.51], [-8.45, -5.15, 23.39], [-6.55, -7.52, 23.08], [-8.37, -10.1, 23.16], [-6.58, -2.54, 23.04], [-6.45, -5.62, 23.11], [-8.43, -8.13, 23.15], [-6.68, -0.68, 23.21], [-8.38, -3.09, 23.02], [-5.62, -10.14, 25.0], [-9.31, -2.43, 24.48], [-11.2, -5.08, 24.64], [-9.5, -7.79, 24.75], [-9.28, -0.59, 24.62], [-11.0, -3.22, 24.48], [-9.62, -5.93, 24.99], [-11.35, -8.33, 24.62], [-2.88, -5.12, 6.94], [-12.29, -7.4, 7.52], [-13.76, -9.98, 7.39], [-12.37, -2.45, 7.43], [-12.13, -5.64, 7.23], [-13.92, -8.18, 7.31], [-1.04, -0.71, 7.02], [-2.81, -3.18, 7.3], [-5.57, -0.05, 8.62], [-3.72, -2.51, 8.76], [-5.61, -5.01, 8.72], [-14.95, -7.56, 8.76], [-3.59, -0.6, 8.76], [-5.59, -3.05, 8.77], [-3.86, -5.7, 8.64], [-5.59, -8.08, 8.81], [-2.82, -5.07, 10.3], [-12.09, -7.5, 10.4], [-13.94, -10.08, 10.36], [-12.14, -2.51, 10.39], [-12.0, -5.59, 10.36], [-13.96, -8.1, 10.37], [-1.01, -0.63, 10.3], [-2.81, -2.99, 10.38], [-5.59, -0.0, 11.95], [-3.69, -2.43, 11.95], [-5.56, -5.0, 11.95], [-14.91, -7.57, 11.95], [-3.59, -0.53, 11.95], [-5.55, -3.04, 11.95], [-3.83, -5.7, 11.95], [-5.59, -8.03, 11.95], [-13.98, -5.06, 13.55], [-12.07, -7.49, 13.55], [-13.94, -10.06, 13.55], [-12.12, -2.51, 13.55], [-11.98, -5.58, 13.55], [-13.94, -8.1, 13.55], [-1.04, -0.64, 13.55], [-2.79, -2.98, 13.55], [-5.59, -0.0, 15.15], [-3.69, -2.43, 15.15], [-5.56, -5.0, 15.15], [-14.91, -7.57, 15.15], [-3.59, -0.53, 15.15], [-5.55, -3.04, 15.15], [-3.83, -5.7, 15.15], [-5.59, -8.03, 15.15], [-13.98, -5.06, 16.75], [-12.07, -7.49, 16.75], [-13.94, -10.06, 16.75], [-12.12, -2.51, 16.75], [-11.98, -5.58, 16.75], [-13.94, -8.1, 16.75], [-1.04, -0.64, 16.75], [-2.79, -2.98, 16.75], [-5.59, -0.0, 18.35], [-3.69, -2.43, 18.35], [-5.56, -5.0, 18.35], [-14.91, -7.57, 18.35], [-3.59, -0.53, 18.35], [-5.55, -3.04, 18.35], [-3.83, -5.7, 18.35], [-5.59, -8.03, 18.35], [-13.98, -5.08, 19.98], [-12.08, -7.5, 19.94], [-13.95, -10.06, 19.95], [-12.13, -2.5, 19.94], [-11.98, -5.6, 19.95], [-13.95, -8.09, 19.95], [-1.02, -0.63, 19.98], [-2.79, -3.0, 19.94], [-5.58, -0.05, 21.62], [-3.69, -2.46, 21.53], [-5.58, -5.01, 21.53], [-14.97, -7.56, 21.52], [-3.58, -0.56, 21.54], [-5.55, -3.05, 21.5], [-3.85, -5.68, 21.61], [-5.63, -8.05, 21.5], [-13.98, -5.08, 23.25], [-12.14, -7.59, 23.07], [-13.98, -10.06, 23.12], [-12.14, -2.52, 23.14], [-12.02, -5.7, 23.1], [-13.98, -8.12, 23.08], [-1.04, -0.66, 23.3], [-2.81, -3.02, 23.15], [-5.83, -0.38, 25.03], [-3.8, -2.49, 24.7], [-5.57, -4.93, 24.61], [-15.01, -7.57, 24.59], [-3.79, -0.59, 24.63], [-5.62, -3.04, 24.57], [-3.89, -5.69, 24.85], [-5.55, -8.17, 24.48], [-3.48, -2.63, 41.09], [-8.23, -3.85, 40.52], [-6.85, -6.25, 40.3], [-7.11, -1.85, 40.27], [-5.72, -3.82, 39.96], [-10.1, -2.52, 39.99], [-4.88, -1.42, 39.75], [-3.32, -3.98, 39.15], [-7.61, -4.91, 38.6], [-6.58, -0.73, 38.05], [-5.2, -5.14, 37.8], [-5.22, -2.74, 37.73], [-9.62, -3.98, 37.43], [-8.43, -1.82, 37.09], [-2.89, -2.84, 36.88], [-7.13, -3.81, 36.59], [-6.02, -6.42, 36.04], [-4.84, -3.87, 35.49], [-9.13, -2.86, 35.17], [-9.24, -5.2, 34.97], [-2.38, -3.98, 34.71], [-6.71, -2.74, 34.47], [-6.83, -5.08, 34.31], [-11.1, -4.06, 33.95], [-4.33, -4.93, 33.41], [-8.74, -4.06, 32.86], [-7.43, -1.73, 32.5], [-7.53, -6.12, 32.36], [-6.28, -3.98, 32.1], [-5.01, -1.82, 31.83], [-5.11, -6.22, 31.65], [-3.81, -3.87, 31.34], [-8.3, -3.08, 30.76], [-12.69, -3.84, 30.22], [-5.94, -2.77, 29.94], [-5.86, -5.15, 29.74], [-10.31, -3.93, 29.04], [-3.47, -2.76, 29.19], [-3.41, -5.12, 28.97], [-7.73, -4.12, 28.6], [-6.56, -1.78, 27.86], [-5.26, -3.93, 27.76], [-9.47, -5.24, 26.79], [-9.31, -2.88, 27.1], [-2.92, -3.69, 26.89], [-7.12, -5.49, 26.69], [-7.05, -3.2, 26.06], [-11.46, -3.47, 26.42], [-9.07, -6.0, 41.09], [-13.83, -7.22, 40.52], [-12.44, -9.62, 40.3], [-12.7, -5.22, 40.27], [-11.32, -7.19, 39.96], [-4.51, -5.89, 39.99], [-10.48, -4.79, 39.75], [-8.91, -7.35, 39.15], [-13.2, -8.28, 38.6], [-12.17, -4.11, 38.05], [-10.8, -8.51, 37.8], [-10.81, -6.11, 37.73], [-15.21, -7.35, 37.43], [-14.02, -5.19, 37.09], [-8.48, -6.21, 36.88], [-12.72, -7.18, 36.59], [-11.62, -9.79, 36.04], [-10.44, -7.24, 35.49], [-3.54, -6.23, 35.17], [-14.84, -8.57, 34.97], [-7.98, -7.35, 34.71], [-12.3, -6.11, 34.47], [-12.42, -8.45, 34.31], [-5.51, -7.43, 33.95], [-9.92, -8.3, 33.41], [-14.33, -7.43, 32.86], [-13.02, -5.1, 32.5], [-13.12, -9.5, 32.36], [-11.87, -7.36, 32.1], [-10.6, -5.19, 31.83], [-10.7, -9.59, 31.65], [-9.4, -7.24, 31.34], [-13.86, -6.4, 30.78], [-7.04, -7.22, 30.21], [-11.42, -6.08, 29.95], [-11.51, -8.44, 29.83], [-4.57, -7.43, 29.43], [-9.04, -6.09, 29.11], [-9.03, -8.46, 29.3], [-13.26, -7.26, 28.67], [-12.25, -5.0, 27.98], [-10.9, -7.19, 27.83], [-14.65, -8.34, 26.94], [-4.54, -6.26, 27.29], [-8.52, -7.51, 27.07], [-12.43, -7.92, 26.15], [-13.65, -5.94, 26.24], [-6.16, -7.58, 26.2], [-14.67, -9.37, 41.09], [-2.64, -0.48, 40.52], [-12.44, -2.88, 40.3], [-7.11, -8.59, 40.27], [-11.32, -0.45, 39.96], [-10.1, -9.26, 39.99], [-4.88, -8.16, 39.75], [-8.91, -0.61, 39.15], [-2.02, -1.54, 38.6], [-6.58, -7.48, 38.05], [-10.8, -1.77, 37.8], [-16.4, -9.48, 37.73], [-4.03, -0.61, 37.43], [-8.43, -8.56, 37.09], [-14.08, -9.58, 36.88], [-1.54, -0.44, 36.59], [-11.62, -3.05, 36.04], [-10.44, -0.5, 35.49], [-9.13, -9.6, 35.17], [-3.65, -1.83, 34.97], [-7.98, -0.61, 34.71], [-6.71, -9.48, 34.47], [-1.23, -1.71, 34.31], [-5.51, -0.69, 33.95], [-9.92, -1.56, 33.41], [-3.15, -0.69, 32.86], [-7.43, -8.47, 32.5], [-1.94, -2.75, 32.36], [-0.68, -0.61, 32.1], [-5.01, -8.56, 31.83], [-10.7, -2.85, 31.65], [-9.4, -0.5, 31.34], [-8.22, -9.87, 30.85], [-7.1, -0.43, 30.2], [-5.75, -9.62, 29.92], [-11.44, -1.86, 29.71], [-4.68, -0.62, 29.49], [-14.62, -9.5, 28.98], [-8.91, -1.69, 29.02], [-2.19, -0.7, 28.77], [-6.76, -8.67, 28.09], [-10.97, -0.72, 27.72], [-4.12, -1.61, 27.27], [-10.04, -9.37, 27.48], [-8.63, -0.72, 26.47], [-1.74, -1.72, 26.71], [-8.38, -9.82, 26.03], [-12.38, -9.55, 27.82]], "largest_force_eV_per_A": 0.042}, "notes_on_the_results": {"warnings": ["The joined cell has rearranged, moving an atom of Ni in Ni₅Ge₃ by 2.2 Å, and another search could end elsewhere.", "Alone, the slab of Ni₅Ge₃ has rearranged, moving an atom of Ni by 2.1 Å. Its bare levels are that slab's, and the work is measured against it."]}, "run_times": ["structure search with the learned potential PET-MAD and D3 (336 atoms): 1,967 s on 16 vCPUs (Intel Xeon).", "r²SCAN+rVV10 potentials and edges of a bulk crystal in our DFT code (8 atoms): 4 s on 16 vCPUs (AMD EPYC).", "HSE06 band edges of a bulk crystal in our DFT code (8 atoms): 8 s on 16 vCPUs (AMD EPYC).", "r²SCAN+rVV10 relaxation of a slab in our DFT code, 7 runs (144 to 336 atoms): 83 to 2,226 s each on 16 vCPUs (AMD EPYC, Intel Xeon).", "r²SCAN+rVV10 single point of a slab in our DFT code, 3 runs (336 atoms): 388 to 667 s each on 60 vCPUs (AMD EPYC, Intel Xeon).", "r²SCAN+rVV10 single point of a slab in our DFT code, 4 runs (144 to 192 atoms): 146 to 346 s each on 16 vCPUs (AMD EPYC, Intel Xeon)."]}